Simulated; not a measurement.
{"material": "Fm-3m K₂O(111) on F-43m AlP(111)A", "family": "junctions of semiconductors and insulators", "design": {"substrate": "AlP", "film": "K2O", "fit": 1}, "method": "One abrupt interface between two stoichiometric slabs in vacuum, at 0 K, with the film strained to the substrate. Indices are on the axes of each space group's standard setting. Each crystal was relaxed beforehand in r²SCAN+rVV10 in VASP. The learned potential PET-MAD ranked its faces and endings, and with D3 chose the arrangement, and but for magnetic metals and some other magnets set the film's thinning and inner displacements and each slab's far face, which DFT holds as they are. r²SCAN+rVV10 in our DFT code (PAW, 480 eV, dipole correction) relaxed up to 6 Å on each side of the interface, and the same atoms of each slab alone, for up to three pairs of endings. The values are those of the pair with the highest work of separation less the cost of its two cuts, which is the potential's less what the bare slabs gain in DFT. Band edges are those of the unstrained bulk crystals in HSE06, plus any spin–orbit shift from r²SCAN in VASP, lined up by the atoms' potentials in each slab's middle, and followed to the interface along any field there.", "check_against_measurements": {"summary": "The valence offsets were compared with published measurements on 103 pairs, whatever face was measured, and the conduction offsets on 40, many of them derived from measured gaps. They were 0.91 and 0.93 eV off (root mean square). Half of the valence offsets were within 0.38 eV, but 19 missed by over 1 eV, and the worst by 3.9 eV. Sorted afterwards, those with a face that is said to be made neutral by a partly filled plane, or with a warning of a field, did no better than predicting no change, and those with a gap of over 6 eV were about 1.2 eV off. The work and the dipole are unchecked. About a fifth of the library was added after this comparison: most of its magnets, ordered alloys and semimetals, every crystal of over 24 atoms, and those with Pr, Nd or a noble gas.", "properties": {"valence offset": {"bar": "missed, with a mean error in a change of 0.92 eV, against a bar of 0.35 and 1.76 for predicting no change", "least_change_taken_as_resolved": "0.95 eV"}, "conduction offset": {"bar": "missed, with a mean error in a change of 0.70 eV, against a bar of 0.35 and 1.42 for predicting no change", "least_change_taken_as_resolved": "0.95 eV"}}}, "known_limit": "Our DFT code often warns that a k-mesh, which is shifted off Γ, lacks the crystal's symmetry. For 107 bulk crystals with that warning, the HSE06 gaps were within 0.1 eV of VASP's. Its effect on the slabs is untested.", "warnings": ["Nothing tests how far the two crystals would react in time, or whether this interface could be grown. Other faces, endings or oxygen contents can give very different values."], "caution": "Some of these results are doubtful; see the notes after them.", "substrate": {"formula": "AlP", "space_group": "F-43m", "lattice_lengths_A": [5.464, 5.464, 5.464], "face": "(111)A", "cells_in_the_ending": 4, "outer_planes_before_relaxing": "Al₃, P₄ at 0.8 Å", "on_the_relaxed_bare_face": "each element's outermost atom lies at a depth of 0.0 Å for Al and 0.1 Å for P", "hse06_gap_eV": 2.27, "r2scan_rvv10_gap_without_spin_orbit_coupling_eV": 1.86, "spin_orbit_coupling_included": false, "bare_ionisation_energy_eV": 5.39, "bare_electron_affinity_eV": 3.12}, "film": {"formula": "K2O", "space_group": "Fm-3m", "lattice_lengths_A": [6.331, 6.331, 6.331], "face": "(111)", "cells_in_the_ending": 1, "outer_planes_before_relaxing": "K, O at 0.9 Å, K at 1.8 Å", "on_the_relaxed_bare_face": "each element's outermost atom lies at a depth of 0.0 Å for K and 1.0 Å for O", "note": "The lattice lengths are the unstrained crystal's, and the bare levels the strained film's.", "hse06_gap_eV": 3.22, "r2scan_rvv10_gap_without_spin_orbit_coupling_eV": 2.21, "spin_orbit_coupling_included": false, "bare_ionisation_energy_eV": 2.75, "bare_electron_affinity_eV": -0.47}, "fit": "3 cells of K₂O(111) on 4 of AlP(111)A, with [11-2] along [10-1], in 51.7 Å² and 101 atoms; the film is strained by −0.4% and −0.4% in the plane and +0.5% along its normal", "values": {"valence_offset_eV": 1.23, "conduction_offset_eV": 2.18, "work_of_separation_J_per_m2": 0.4, "shortest_distance_across_A": 3.23, "interface_dipole_eV": -1.41, "alignment": "staggered (type II), with the lower conduction edge in AlP and the higher valence edge in K₂O"}, "standard_errors": {}, "definitions": {"valence_offset_eV": "The film's valence edge less the substrate's.", "conduction_offset_eV": "The film's conduction edge less the substrate's.", "work_of_separation_J_per_m2": "The energy to part the interface into two relaxed slabs, with the film still strained.", "shortest_distance_across_A": "The shortest distance between an atom of the substrate and one of the film.", "interface_dipole_eV": "How far joining raises the film's levels against the substrate's, from where a common vacuum level puts them."}, "search": ["the learned potential PET-MAD, with D3's dispersion, relaxed 32 placings of 2 pairs of endings, and has a work of separation of 0.53 J/m² for this one", "AlP(111)A is made neutral by a partly filled outer plane, and ends, before relaxing and in 4 cells of its face, in Al₃, P₄ at 0.8 Å", "K₂O ends, before relaxing and in one cell of its face, in K, O at 0.9 Å, K at 1.8 Å"], "other_endings": ["in the same DFT with AlP ending in P, Al₄ at 2.4 Å, which ranks 0.32 J/m² behind: valence offset +1.39 eV, conduction offset +2.34 eV, dipole −2.41 eV and work of separation 0.28 J/m², with a bare ionisation energy of 6.55 eV for AlP and K–P nearest across (its joined cell's furthest atom, of P, moved 2.31 Å; less sure, for a field in a slab, next to no gap in the joined cell, states deep in a bare slab's gap, a rearranged joined cell and a rearranged bare slab)"], "bonding": "shortest distance across 3.23 Å (K–P, the film's atom first); contacts within 1.17 times their covalent radii and 0.7 Å of both atoms' shortest: K–P 7.7 per nm² at 3.23–3.37 Å, K–Al 5.8 per nm² at 3.56–3.59 Å", "structure": {"cell_A": [[7.727, 0.0, 0.0], [3.863, 6.692, 0.0], [0.0, 0.0, 53.76]], "symbols": "Al P P P P Al Al Al Al P P P P Al Al Al Al P P P P Al Al Al Al P P P P Al Al Al Al P P P P Al Al Al Al P P P P Al Al Al Al P P P P Al Al Al K O K K O K K O K K O K K O K K O K K O K K O K K O K K O K K O K K O K K O K K O K K O K", "substrate_atoms": 56, "positions_from_the_learned_potential_A": [[1.93, 1.12, 7.09], [3.77, 2.18, 7.99], [5.79, 5.69, 7.99], [7.82, 2.18, 7.99], [9.66, 5.58, 7.82], [11.44, 6.61, 8.86], [9.66, 3.51, 8.86], [7.87, 6.61, 8.87], [5.79, 3.35, 8.51], [5.79, 3.35, 10.98], [7.73, 6.69, 11.2], [9.66, 3.35, 11.2], [11.58, 6.69, 11.2], [1.93, 1.12, 11.93], [3.86, 4.46, 11.93], [5.8, 1.12, 11.93], [7.73, 4.46, 11.93], [7.73, 4.46, 14.29], [5.8, 1.12, 14.29], [3.86, 4.46, 14.29], [1.93, 1.12, 14.29], [3.86, 2.23, 15.08], [5.8, 5.58, 15.08], [7.73, 2.23, 15.08], [9.66, 5.58, 15.08], [9.66, 5.58, 17.45], [7.73, 2.23, 17.45], [5.8, 5.58, 17.45], [3.86, 2.23, 17.45], [5.8, 3.35, 18.24], [7.73, 6.69, 18.24], [1.93, 3.35, 18.24], [3.86, 6.69, 18.24], [0.0, 0.0, 20.6], [1.93, 3.35, 20.6], [7.73, 6.69, 20.6], [5.8, 3.35, 20.6], [7.73, 4.46, 21.39], [5.8, 1.12, 21.39], [3.86, 4.46, 21.39], [1.93, 1.12, 21.39], [1.93, 1.09, 23.76], [3.85, 4.47, 23.76], [5.81, 1.12, 23.76], [7.73, 4.46, 23.78], [9.66, 5.6, 24.58], [7.75, 2.21, 24.58], [5.77, 5.56, 24.58], [3.86, 2.23, 24.46], [3.86, 2.22, 26.9], [5.59, 5.63, 26.99], [7.77, 2.02, 26.99], [9.81, 5.71, 26.99], [9.54, 3.45, 26.95], [7.69, 6.53, 26.96], [5.95, 3.38, 26.95], [3.91, 2.21, 46.67], [9.06, 6.67, 45.62], [6.49, 2.21, 44.7], [9.06, 6.67, 42.88], [6.49, 2.21, 41.96], [3.91, 2.22, 41.06], [6.48, 2.22, 39.22], [3.91, 2.22, 38.3], [9.06, 6.68, 37.38], [3.91, 2.22, 35.54], [9.06, 6.68, 34.69], [6.46, 2.24, 33.72], [9.13, 6.66, 31.86], [6.45, 2.26, 31.06], [3.91, 2.22, 30.13], [3.91, 6.67, 46.67], [5.2, 4.44, 45.62], [6.49, 6.67, 44.7], [5.2, 4.44, 42.88], [6.49, 6.68, 41.96], [3.91, 6.68, 41.06], [6.48, 6.68, 39.22], [3.91, 6.68, 38.3], [5.2, 4.45, 37.38], [3.91, 6.68, 35.54], [5.19, 4.45, 34.69], [6.5, 6.69, 33.71], [5.17, 4.53, 31.84], [6.53, 6.67, 31.06], [3.87, 6.68, 29.71], [7.78, 4.44, 46.67], [1.34, 2.21, 45.62], [2.63, 4.44, 44.7], [1.33, 2.21, 42.88], [2.63, 4.44, 41.96], [7.77, 4.45, 41.06], [2.62, 4.45, 39.22], [7.77, 4.45, 38.3], [1.33, 2.22, 37.38], [7.77, 4.45, 35.54], [1.33, 2.21, 34.69], [2.6, 4.42, 33.72], [1.28, 2.16, 31.83], [2.58, 4.41, 31.05], [7.76, 4.45, 29.99]], "relaxed_positions_A": [[1.93, 1.12, 7.09], [3.77, 2.18, 7.99], [5.79, 5.69, 7.99], [7.82, 2.18, 7.99], [9.66, 5.58, 7.82], [11.44, 6.61, 8.86], [9.66, 3.51, 8.86], [7.87, 6.61, 8.87], [5.79, 3.35, 8.51], [5.79, 3.35, 10.98], [7.73, 6.69, 11.2], [9.66, 3.35, 11.2], [11.58, 6.69, 11.2], [1.93, 1.12, 11.93], [3.86, 4.46, 11.93], [5.8, 1.12, 11.93], [7.73, 4.46, 11.93], [7.73, 4.46, 14.29], [5.8, 1.12, 14.29], [3.86, 4.46, 14.29], [1.93, 1.12, 14.29], [3.86, 2.23, 15.08], [5.8, 5.58, 15.08], [7.73, 2.23, 15.08], [9.66, 5.58, 15.08], [9.66, 5.58, 17.45], [7.73, 2.23, 17.45], [5.8, 5.58, 17.45], [3.86, 2.23, 17.45], [5.8, 3.35, 18.24], [7.73, 6.69, 18.24], [1.93, 3.35, 18.24], [3.86, 6.69, 18.24], [0.0, 0.0, 20.6], [1.93, 3.35, 20.6], [7.73, 6.69, 20.6], [5.8, 3.35, 20.6], [7.73, 4.46, 21.39], [5.8, 1.12, 21.39], [3.86, 4.46, 21.39], [1.93, 1.12, 21.39], [1.93, 1.08, 23.76], [3.84, 4.48, 23.76], [5.83, 1.13, 23.76], [7.73, 4.46, 23.77], [9.64, 5.61, 24.61], [7.77, 2.23, 24.61], [5.78, 5.54, 24.61], [3.87, 2.23, 24.47], [3.87, 2.23, 26.88], [5.58, 5.6, 26.99], [7.82, 2.03, 26.99], [9.79, 5.75, 26.99], [9.59, 3.48, 27.12], [7.65, 6.55, 27.13], [5.96, 3.35, 27.11], [3.9, 2.21, 46.62], [9.06, 6.67, 45.57], [6.48, 2.21, 44.66], [9.05, 6.67, 42.83], [6.48, 2.21, 41.91], [3.9, 2.22, 41.01], [6.48, 2.22, 39.18], [3.9, 2.22, 38.26], [9.05, 6.68, 37.34], [3.9, 2.22, 35.5], [9.06, 6.68, 34.59], [6.46, 2.24, 33.67], [9.13, 6.67, 31.81], [6.44, 2.28, 30.97], [3.9, 2.22, 30.12], [3.9, 6.67, 46.62], [5.19, 4.44, 45.57], [6.48, 6.67, 44.66], [5.19, 4.44, 42.83], [6.48, 6.68, 41.91], [3.9, 6.68, 41.01], [6.48, 6.68, 39.18], [3.9, 6.68, 38.26], [5.19, 4.45, 37.34], [3.9, 6.68, 35.5], [5.18, 4.46, 34.59], [6.5, 6.68, 33.67], [5.15, 4.53, 31.81], [6.54, 6.68, 30.95], [3.88, 6.68, 29.67], [7.77, 4.44, 46.62], [1.33, 2.21, 45.57], [2.62, 4.44, 44.66], [1.32, 2.21, 42.83], [2.62, 4.44, 41.91], [7.76, 4.45, 41.01], [2.61, 4.45, 39.18], [7.76, 4.45, 38.26], [1.32, 2.22, 37.34], [7.76, 4.45, 35.5], [1.32, 2.21, 34.59], [2.6, 4.42, 33.67], [1.27, 2.15, 31.8], [2.57, 4.39, 30.96], [7.76, 4.45, 30.01]], "largest_force_eV_per_A": 0.055}, "notes_on_the_results": {"warnings": ["AlP's bare levels, and so the dipole, are those of its partly filled plane, and may be far from a real surface's. So may the line-up, where the crystals hardly bond.", "Alone, the slab of K₂O has states deep in its gap, as a face that isn't fully reconstructed does. Its bare levels, the dipole and the work may therefore be far from a real surface's, and so may the line-up where the crystals hardly bond."]}, "run_times": ["structure search with the learned potential PET-MAD and D3 (101 atoms): 333 s on 16 vCPUs (Intel Xeon).", "r²SCAN+rVV10 potentials and edges of a bulk crystal in our DFT code, 2 runs (2 to 3 atoms): 8 to 12 s each on 16 vCPUs (AMD EPYC).", "HSE06 band edges of a bulk crystal in our DFT code, 2 runs (2 to 3 atoms): 4 to 5 s each on 16 vCPUs (AMD EPYC).", "r²SCAN+rVV10 relaxation of a slab in our DFT code, 5 runs (45 to 101 atoms): 70 to 608 s each on 16 vCPUs (Intel Xeon).", "r²SCAN+rVV10 single point of a slab in our DFT code, 5 runs (45 to 101 atoms): 17 to 134 s each on 16 vCPUs (AMD EPYC, Intel Xeon)."]}